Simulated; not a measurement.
{"subject": "Segregation of O to the Σ11 (113)[1-10] symmetric tilt boundary of Rh (fcc)", "series": ["Guests at the Σ11 (113)[1-10] symmetric tilt boundary of Rh (fcc), in which the guest changes", "O at the grain boundaries of Rh (fcc), in which the boundary changes", "O at the Σ11 (113)[1-10] symmetric tilt boundary of fcc metals, in which the host changes"], "method": "Plane-wave PAW r²SCAN, at a cutoff of 540 eV, with no spin–orbit coupling, zero-point energy or entropy. The periodic cell has 168 sites and one guest for every 0.84 nm² of the boundary, 8.9 Å from its images. Its size is fixed, and its second boundary, whose atoms are held, is 13.9 Å away. The learned potential PET-MAD proposed forms at the boundary from 46 starts. r²SCAN relaxed 7 of those forms, mostly the likeliest to be lowest. The perfect crystal, in a cell of 108 sites, was searched likewise. The starts had the guest both on sites and in holes, and an atom that it replaces goes to the perfect crystal. A guest beside a vacancy wasn't tried, and a large one may lie lower there. Relaxations ran to 0.015 eV/Å, looser than the program's default, on 5 k-points with a Gaussian smearing of 0.25 eV. Each energy is a single point on 24 k-points, at a smearing of 0.15 eV, with a search for lower electronic states, extrapolated to no smearing. In those the program solves a few k-points and interpolates to the rest, which isn't its default, and the search's trials take a coarser mesh. The other cells' meshes are about as dense. The other methods are such single points on r²SCAN's lowest structures, scaled to their own volume of Rh: PBEsol (510 eV, lengths × 0.9943) and RPBE (510 eV, lengths × 1.0142). Neighbours are an element's atoms up to 1.25 times as far as its nearest. A segregation energy is a form's energy less that of the guest's lowest form in the perfect crystal, so a negative one means that the boundary binds it. Whether the guest would dissolve or precipitate isn't tested.", "known_errors": "In our tests on 14 cases in metals, twice the area moved the lowest segregation energy by 0.04 eV on average (6% of the mean size, and at most 0.20 eV), and the change in the work of separation by 0.05 eV on average (5% of the mean size, and at most 0.39 eV). Harder searches on other potentials found a form over 0.05 eV lower, in the bulk or at the boundary, in none of 40 random cases, and on the faces in 1 of 40.", "lab_check": "This sort missed its lab check, of segregation energies in metals. Differences between guests' enthalpies in one metal were off by 0.43 eV, or 139% of their measured size. The median of three of our higher-energy boundaries stood for a polycrystal. Ours is the lowest site's energy at 0 K, while a measurement is made hot, and averages over many sites.", "clean_boundary": {"method": "r²SCAN", "crystal": "fcc", "sigma": 11, "disorientation_deg": 50.48, "energy_J_m2": 0.515, "excess_volume_A": 0.12, "work_of_separation_J_m2": 4.86, "roomiest_hole_radius_A": 2.05, "roomiest_hole_radius_in_the_bulk_A": 1.9, "repeat_in_coincidence_cells": 1, "found_by": "A search of 3,020 trials on interatomic potentials, ranked by the learned PET-MAD, varied the grains' slide, the boundary's number of atoms and its repeat, at the crystal's composition. r²SCAN relaxed the lowest candidates, and this is the lowest of those that ended soundly, or the simplest that ties with it."}, "in_the_perfect_crystal": [{"form": "interstitial", "r²SCAN": {"nearest_site_of_the_clean_cell_A": 1.64, "guest_to_neighbours_A": {"Rh": [1.91, 1.91, 1.91, 1.91]}, "guest_Voronoi_volume_A3": 10.2, "largest_move_of_the_host_A": 0.26, "guest_Bader_charge_e": -0.87}}, {"form": "in place of Rh", "r²SCAN": {"site_without_the_guest": {"neighbours": "12 Rh at a mean 2.69 Å", "Voronoi_volume_A3": 13.7}, "guest_off_that_site_A": 1.05, "guest_to_neighbours_A": {"Rh": [1.97, 1.97, 1.97]}, "guest_Voronoi_volume_A3": 12.9, "largest_move_of_the_host_A": 0.07, "guest_Bader_charge_e": -0.8, "above_the_lowest_eV": 0.29}}], "at_the_boundary": [{"form": "interstitial, on the plane", "such_places_per_nm2": 8.35, "r²SCAN": {"nearest_site_of_the_clean_cell_A": 1.61, "guest_to_neighbours_A": {"Rh": [1.97, 2.03, 2.03, 2.03, 2.03]}, "guest_Voronoi_volume_A3": 10.0, "largest_move_of_the_host_A": 0.36, "guest_Bader_charge_e": -0.92, "segregation_energy_eV": -0.64}}, {"form": "interstitial, 0.9 Å from the plane", "such_places_per_nm2": 16.7, "r²SCAN": {"nearest_site_of_the_clean_cell_A": 1.61, "guest_to_neighbours_A": {"Rh": [1.91, 1.93, 1.93, 1.95]}, "guest_Voronoi_volume_A3": 10.3, "largest_move_of_the_host_A": 0.29, "guest_Bader_charge_e": -0.87, "segregation_energy_eV": -0.38}}, {"form": "interstitial, 1.4 Å from the plane", "such_places_per_nm2": 16.7, "r²SCAN": {"nearest_site_of_the_clean_cell_A": 1.59, "guest_to_neighbours_A": {"Rh": [1.92, 1.92, 1.94, 1.94]}, "guest_Voronoi_volume_A3": 10.7, "largest_move_of_the_host_A": 0.33, "guest_Bader_charge_e": -0.87, "segregation_energy_eV": -0.37}}, {"form": "in place of Rh, 0.7 Å from the plane", "such_places_per_nm2": 16.7, "r²SCAN": {"site_without_the_guest": {"neighbours": "11 Rh at a mean 2.67 Å", "Voronoi_volume_A3": 14.1}, "guest_off_that_site_A": 0.99, "guest_to_neighbours_A": {"Rh": [1.98, 2.02, 2.14, 2.46]}, "guest_Voronoi_volume_A3": 13.3, "largest_move_of_the_host_A": 0.18, "guest_Bader_charge_e": -0.83, "segregation_energy_eV": -0.12}}, {"form": "interstitial, 0.8 Å from the plane", "such_places_per_nm2": 16.7, "r²SCAN": {"nearest_site_of_the_clean_cell_A": 1.72, "guest_to_neighbours_A": {"Rh": [1.94, 2.05, 2.05, 2.06, 2.06]}, "guest_Voronoi_volume_A3": 9.6, "largest_move_of_the_host_A": 0.23, "guest_Bader_charge_e": -0.9, "segregation_energy_eV": -0.12}}, {"form": "interstitial, 3.2 Å from the plane", "such_places_per_nm2": 16.7, "r²SCAN": {"nearest_site_of_the_clean_cell_A": 1.63, "guest_to_neighbours_A": {"Rh": [1.92, 1.92, 1.92, 1.92]}, "guest_Voronoi_volume_A3": 10.3, "largest_move_of_the_host_A": 0.28, "guest_Bader_charge_e": -0.87, "segregation_energy_eV": -0.1}}], "lowest_form": {"segregation_energy_eV": {"r²SCAN": -0.64, "PBEsol": -0.71, "RPBE": -0.55}, "agreement": "The methods agree on the sign. In r²SCAN, PBEsol and RPBE the boundary binds the guest. They span 0.16 eV, or 23% of the largest."}, "cohesion": {"method": "The cell is parted at the weakest cut that was found for the clean boundary (others may be as weak) by 13 Å of vacuum, with a dipole correction, and relaxed. The change in the work of separation is the guest's energy on the faces less that in its lowest form at the boundary (Rice and Wang's measure), so a positive one strengthens it and a negative one embrittles it. This is ideal brittle parting, with no plasticity, and it matters only as far as the guest gathers there. r²SCAN relaxed 3 of the potential's forms on the faces.", "lab_check": "This sort passed its lab check, of the sign of a guest's effect on cohesion in metals. Most of those measurements are loose, and the size of the change is unchecked.", "with_the_guest_in_its_lowest_form_on_or_just_under_either_face": {"form": "added, 1.4 Å beyond the outermost plane of a face", "r²SCAN": {"guest_to_neighbours_A": {"Rh": [1.87, 1.87]}, "largest_move_of_the_host_A": 0.16, "guest_Bader_charge_e": -0.75, "change_in_work_function_eV": 0.34, "segregation_energy_eV": -3.34}, "change_in_work_of_separation_eV_per_guest": {"r²SCAN": -2.71, "PBEsol": -3.0, "RPBE": -2.91}, "at_this_coverage": {"r²SCAN": {"J_m2": -0.52, "percent_of_the_clean_work": -10.7}}, "agreement": "The methods agree on the sign. In r²SCAN, PBEsol and RPBE it lowers the work of separation of the boundary. They span 0.29 eV, or 10% of the largest."}, "with_the_guest_left_where_that_cut_finds_it": "the same form"}, "structure": {"about": "The lowest form at the boundary, relaxed in r²SCAN, in Å, from the guest outwards. The boundary is normal to z.", "cell": [[9.406, 4.457, 0.0], [0.0, 8.913, 0.0], [0.0, 0.0, 27.75]], "atoms": "O 0.00 0.00 0.00; Rh 0.00 -1.97 0.00; Rh 1.47 0.47 1.32; Rh -1.47 0.47 1.32; Rh -1.47 0.47 -1.32; Rh 1.47 0.47 -1.32; Rh 2.71 -1.63 0.00; Rh -2.71 -1.63 0.00; Rh 1.36 2.87 0.00; Rh -1.36 2.87 0.00; Rh -1.34 -2.02 2.34; Rh 1.34 -2.02 2.34; Rh -1.34 -2.02 -2.35; Rh 1.34 -2.02 -2.35; Rh 0.00 2.43 2.35; Rh 0.00 2.43 -2.36; Rh 0.00 -0.01 3.53; Rh 0.00 -0.01 -3.53; Rh 4.06 0.43 1.27; Rh -4.06 0.43 -1.28; Rh -4.06 0.43 1.27; Rh 4.06 0.43 -1.28; Rh 0.00 -4.11 1.30; Rh 0.00 -4.11 -1.30; Rh -2.71 2.47 2.36; Rh -2.71 2.47 -2.36; Rh 2.72 2.47 2.36; Rh 2.72 2.47 -2.36; Rh -2.70 0.01 3.53; Rh 2.70 0.01 3.53; Rh -2.70 0.01 -3.54; Rh 2.70 0.01 -3.54; Rh 4.03 2.85 0.00; Rh -2.69 -4.03 1.27; Rh -2.69 -4.03 -1.28; Rh -4.02 -2.00 2.34; Rh -4.02 -2.01 -2.34; Rh 4.02 -2.00 2.34; Rh 4.02 -2.01 -2.34; Rh 0.00 -2.42 4.66; Rh 0.00 -2.42 -4.66; Rh -1.34 2.04 4.66; Rh 1.34 2.04 4.66; Rh -1.34 2.04 -4.66; Rh 1.34 2.04 -4.66; Rh 2.69 4.89 1.27; Rh 2.69 4.89 -1.28; Rh -1.35 -4.45 3.53; Rh -1.35 -4.45 -3.53; Rh 1.35 4.46 3.52; Rh 1.35 4.46 -3.53; Rh -2.69 -2.41 4.67; Rh 2.69 -2.41 4.67; Rh -2.69 -2.41 -4.67; Rh 2.69 -2.41 -4.67; Rh -1.35 -0.39 5.80; Rh 1.35 -0.39 5.80; Rh -1.35 -0.39 -5.80; Rh 1.35 -0.39 -5.80; Rh -4.03 2.04 4.67; Rh 4.03 2.04 4.67; Rh -4.03 2.04 -4.67; Rh 4.03 2.04 -4.67; Rh -4.03 -4.44 3.53; Rh -4.03 -4.44 -3.53; Rh 4.03 4.47 3.53; Rh 4.03 4.47 -3.53; Rh 0.00 4.07 5.80; Rh 0.00 4.06 -5.81; Rh -4.04 -0.39 5.81; Rh 4.04 -0.39 5.81; Rh -4.04 -0.39 -5.82; Rh 4.04 -0.39 -5.82; Rh 0.00 1.63 6.95; Rh 0.00 1.63 -6.95; Rh -4.03 -6.06 0.00; Rh 2.69 4.07 5.81; Rh 2.69 4.07 -5.81; Rh -1.34 -2.82 6.95; Rh 1.34 -2.82 6.95; Rh -1.34 -2.82 -6.95; Rh 1.34 -2.82 -6.95; Rh -2.69 1.63 6.95; Rh 2.69 1.63 6.95; Rh -2.69 1.63 -6.95; Rh 2.69 1.63 -6.95; Rh -2.69 -4.84 5.81; Rh -2.69 -4.85 -5.81; Rh 0.00 -0.80 8.09; Rh 0.00 -0.80 -8.09; Rh -4.03 -2.82 6.95; Rh -4.03 -2.82 -6.95; Rh -2.69 -0.80 8.09; Rh 2.69 -0.80 8.09; Rh -2.69 -0.80 -8.09; Rh 2.69 -0.80 -8.09; Rh 1.34 3.66 8.09; Rh -1.34 3.66 8.09; Rh 1.34 3.66 -8.10; Rh -1.34 3.66 -8.10; Rh -1.34 1.23 9.23; Rh 1.34 1.23 9.23; Rh -1.34 1.22 -9.24; Rh 1.34 1.22 -9.24; Rh 4.03 3.65 8.10; Rh 4.03 3.65 -8.10; Rh 0.00 -3.23 9.24; Rh 0.00 -3.23 -9.24; Rh 4.03 6.09 6.95; Rh 4.03 6.09 -6.95; Rh -2.69 -3.23 9.24; Rh -2.68 -3.23 -9.24; Rh -4.03 1.22 9.24; Rh 4.03 1.22 9.24; Rh -4.03 1.22 -9.24; Rh 4.03 1.22 -9.24; Rh -4.03 -5.26 8.10; Rh -4.03 -5.26 -8.10; Rh -1.34 -1.20 10.37; Rh 1.34 -1.20 10.37; Rh -1.34 -1.20 -10.37; Rh 1.34 -1.20 -10.37; Rh 0.00 3.26 10.37; Rh 0.00 3.26 -10.37; Rh 2.69 5.68 9.24; Rh 2.69 5.68 -9.24; Rh -4.03 -1.20 10.37; Rh 4.03 -1.20 10.37; Rh -4.03 -1.20 -10.38; Rh 4.03 -1.20 -10.38; Rh 2.69 3.26 10.37; Rh 2.69 3.26 -10.38; Rh 0.00 0.82 11.55; Rh 0.00 0.82 -11.55; Rh -2.69 0.82 11.55; Rh 2.69 0.82 11.55; Rh -2.69 0.82 -11.55; Rh 2.69 0.82 -11.56; Rh -2.69 -5.66 10.37; Rh -2.69 -5.66 -10.37; Rh 1.34 -3.64 11.55; Rh -1.34 -3.64 11.55; Rh 1.34 -3.64 -11.56; Rh -1.34 -3.64 -11.56; Rh 0.00 -1.62 12.61; Rh 0.00 -1.62 -12.61; Rh -4.03 -3.64 11.55; Rh -4.03 -3.64 -11.56; Rh -2.69 -1.62 12.61; Rh -1.34 2.84 12.61; Rh 2.69 -1.62 12.61; Rh 1.35 2.84 12.61; Rh -2.69 -1.62 -12.61; Rh -1.34 2.84 -12.61; Rh 2.69 -1.62 -12.61; Rh 1.35 2.84 -12.61; Rh 4.03 5.28 11.55; Rh 4.03 5.28 -11.55; Rh 4.03 2.84 12.61; Rh 4.03 2.84 -12.61; Rh -1.34 0.41 13.87; Rh 1.35 0.41 13.87; Rh 0.00 -4.05 13.87; Rh -4.03 0.41 13.87; Rh 4.03 0.41 13.87; Rh -4.03 -6.08 12.61; Rh -4.03 -6.08 -12.61; Rh -2.69 -4.05 13.87; Rh 2.69 4.87 13.87"}, "run_times": ["relaxations with the learned potential PET-MAD, which propose the guest's sites, 3 runs (108 to 168 atoms): 64 to 264 s each on 16 vCPUs (AMD EPYC).", "r²SCAN relaxation, 4 runs (108 to 109 atoms): 141 to 276 s each on 8 vCPUs (AMD EPYC).", "r²SCAN single point, with a search for lower electronic states, in the DFT code, 7 runs (108 to 169 atoms): 40 to 384 s each on one H100.", "r²SCAN single point, with a search for lower electronic states, in the DFT code, 5 runs (108 to 169 atoms): 40 to 319 s each on one H200.", "PBEsol stresses of the perfect crystal, for its lattice, in the DFT code (1 atoms): 6 s on 16 vCPUs (AMD EPYC).", "PBEsol single point, with a search for lower electronic states, in the DFT code, 4 runs (108 to 169 atoms): 24 to 56 s each on one H200.", "RPBE stresses of the perfect crystal, for its lattice, in the DFT code (1 atoms): 5 s on 16 vCPUs (AMD EPYC).", "RPBE single point, with a search for lower electronic states, in the DFT code, 3 runs (109 to 169 atoms): 27 to 62 s each on one H200.", "RPBE single point, with a search for lower electronic states, in the DFT code, 3 runs (108 to 168 atoms): 22 to 63 s each on one H100.", "r²SCAN relaxation, 10 runs (168 to 169 atoms): 13 to 66 s each on one H200.", "r²SCAN relaxation, 4 runs (169 atoms): 15 to 30 s each on one H100.", "PBEsol single point, with a search for lower electronic states, in the DFT code, 2 runs (168 to 169 atoms): 43 to 61 s each on one H100."]}